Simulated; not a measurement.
{"material": "Fm-3m Cs₂ZrCl₆(110) on F-43m ZnTe(110)", "family": "junctions of semiconductors and insulators", "design": {"substrate": "ZnTe", "film": "Cs2ZrCl6", "fit": 1}, "method": "One abrupt interface between two stoichiometric slabs in vacuum, at 0 K, with the film strained to the substrate. Indices are on the axes of each space group's standard setting. Each crystal was relaxed beforehand in r²SCAN+rVV10 in VASP. The learned potential PET-MAD ranked its faces and endings, and with D3 chose the arrangement, and but for magnetic metals and some other magnets set the film's thinning and inner displacements and each slab's far face, which DFT holds as they are. r²SCAN+rVV10 in our DFT code (PAW, 480 eV, dipole correction) relaxed up to 6 Å on each side of the interface, and the same atoms of each slab alone, for up to three pairs of endings. The values are those of the pair with the highest work of separation less the cost of its two cuts, which is the potential's less what the bare slabs gain in DFT. Band edges are those of the unstrained bulk crystals in HSE06, plus any spin–orbit shift from r²SCAN in VASP, lined up by the atoms' potentials in each slab's middle, and followed to the interface along any field there.", "check_against_measurements": {"summary": "The valence offsets were compared with published measurements on 103 pairs, whatever face was measured, and the conduction offsets on 40, many of them derived from measured gaps. They were 0.91 and 0.93 eV off (root mean square). Half of the valence offsets were within 0.38 eV, but 19 missed by over 1 eV, and the worst by 3.9 eV. Sorted afterwards, those with a face that is said to be made neutral by a partly filled plane, or with a warning of a field, did no better than predicting no change, and those with a gap of over 6 eV were about 1.2 eV off. The work and the dipole are unchecked. About a fifth of the library was added after this comparison: most of its magnets, ordered alloys and semimetals, every crystal of over 24 atoms, and those with Pr, Nd or a noble gas.", "properties": {"valence offset": {"bar": "missed, with a mean error in a change of 0.92 eV, against a bar of 0.35 and 1.76 for predicting no change", "least_change_taken_as_resolved": "0.95 eV"}, "conduction offset": {"bar": "missed, with a mean error in a change of 0.70 eV, against a bar of 0.35 and 1.42 for predicting no change", "least_change_taken_as_resolved": "0.95 eV"}}}, "known_limit": "Our DFT code often warns that a k-mesh, which is shifted off Γ, lacks the crystal's symmetry. For 107 bulk crystals with that warning, the HSE06 gaps were within 0.1 eV of VASP's. Its effect on the slabs is untested.", "warnings": ["Nothing tests how far the two crystals would react in time, or whether this interface could be grown. Other faces, endings or oxygen contents can give very different values."], "caution": "Some of these results are doubtful; see the notes after them.", "substrate": {"formula": "ZnTe", "space_group": "F-43m", "lattice_lengths_A": [6.085, 6.085, 6.085], "face": "(110)", "cells_in_the_ending": 1, "outer_planes_before_relaxing": "ZnTe, ZnTe at 2.2 Å", "on_the_relaxed_bare_face": "each element's outermost atom lies at a depth of 0.0 Å for Te and 0.7 Å for Zn", "hse06_gap_eV": 2.03, "r2scan_rvv10_gap_without_spin_orbit_coupling_eV": 1.83, "spin_orbit_coupling_included": true, "bare_ionisation_energy_eV": 5.37, "bare_electron_affinity_eV": 3.34}, "film": {"formula": "Cs2ZrCl6", "space_group": "Fm-3m", "lattice_lengths_A": [10.317, 10.317, 10.317], "face": "(110)", "cells_in_the_ending": 1, "outer_planes_before_relaxing": "Cl₂, Cs₂ZrCl₂ at 1.7 Å (the cut goes through a plane of Cl₄, and leaves it partly filled, with Cl₂)", "on_the_relaxed_bare_face": "each element's outermost atom lies at a depth of 0.0 Å for Cl, 1.6 Å for Zr and 1.8 Å for Cs", "note": "The lattice lengths are the unstrained crystal's, and the bare levels the strained film's.", "hse06_gap_eV": 4.92, "r2scan_rvv10_gap_without_spin_orbit_coupling_eV": 4.04, "spin_orbit_coupling_included": true, "bare_ionisation_energy_eV": 8.16, "bare_electron_affinity_eV": 3.24}, "fit": "1 cell of Cs₂ZrCl₆(110) on 3 of ZnTe(110), with [1-10] along [1-1-2], in 78.6 Å² and 99 atoms; the film is strained by +2.2% and +2.2% in the plane and −0.9% along its normal", "values": {"valence_offset_eV": -2.81, "conduction_offset_eV": 0.08, "work_of_separation_J_per_m2": 0.11, "shortest_distance_across_A": 3.58, "interface_dipole_eV": -0.02, "alignment": "between types I and II, as the two conduction edges are nearly level"}, "standard_errors": {}, "definitions": {"valence_offset_eV": "The film's valence edge less the substrate's.", "conduction_offset_eV": "The film's conduction edge less the substrate's.", "work_of_separation_J_per_m2": "The energy to part the interface into two relaxed slabs, with the film still strained.", "shortest_distance_across_A": "The shortest distance between an atom of the substrate and one of the film.", "interface_dipole_eV": "How far joining raises the film's levels against the substrate's, from where a common vacuum level puts them."}, "search": ["the learned potential PET-MAD, with D3's dispersion, relaxed 32 placings, and has a work of separation of 0.11 J/m² for this one", "ZnTe ends, before relaxing and in one cell of its face, in ZnTe, ZnTe at 2.2 Å", "Cs₂ZrCl₆ ends, before relaxing and in one cell of its face, in Cl₂, Cs₂ZrCl₂ at 1.7 Å (the cut goes through a plane of Cl₄, and leaves it partly filled, with Cl₂)"], "other_endings": [], "bonding": "shortest distance across 3.58 Å (Cl–Te, the film's atom first); contacts within 1.17 times their covalent radii and 0.7 Å of both atoms' shortest: none", "structure": {"cell_A": [[4.303, 6.085, 0.0], [-8.606, 6.085, 0.0], [0.0, 0.0, 51.2]], "symbols": "Zn Te Zn Te Zn Te Zn Te Zn Te Zn Te Zn Te Zn Te Zn Te Zn Te Zn Te Zn Te Zn Te Zn Te Zn Te Zn Te Zn Te Zn Te Zn Te Zn Te Zn Te Zn Te Zn Te Zn Te Zn Te Zn Te Zn Te Cl Cl Cs Cs Zr Cl Cl Cl Cl Cl Cl Cs Cs Zr Cl Cl Cl Cl Cl Cl Cs Cs Zr Cl Cl Cl Cl Cl Cl Cs Cs Zr Cl Cl Cl Cl Cl Cl Cs Cs Zr Cl Cl Cl Cl", "substrate_atoms": 54, "positions_from_the_learned_potential_A": [[-4.31, 5.62, 7.31], [-2.15, 10.49, 6.58], [-2.15, 9.14, 8.84], [-4.31, 7.61, 8.95], [-4.3, 12.16, 11.09], [-2.15, 10.63, 11.05], [-2.15, 9.13, 13.22], [-4.3, 7.61, 13.22], [-4.3, 6.09, 15.37], [-2.15, 10.65, 15.37], [-2.15, 9.13, 17.52], [-4.3, 7.61, 17.52], [-4.3, 6.06, 19.64], [-2.15, 10.63, 19.69], [-2.14, 9.14, 21.92], [-4.3, 7.61, 21.77], [-4.31, 5.63, 23.41], [-2.16, 10.51, 24.18], [-4.31, 11.7, 7.31], [2.15, 4.4, 6.58], [2.15, 3.06, 8.84], [-0.0, 1.53, 8.95], [0.0, 6.07, 11.09], [2.15, 4.55, 11.05], [-6.45, 9.13, 13.22], [-0.0, 1.52, 13.22], [0.0, 0.0, 15.37], [2.15, 4.56, 15.37], [2.15, 3.04, 17.52], [-0.0, 1.52, 17.52], [-4.3, 12.16, 19.65], [2.15, 4.56, 19.67], [-6.44, 9.14, 21.85], [-0.0, 1.54, 21.78], [-4.29, 11.74, 23.42], [2.19, 4.39, 24.09], [-0.01, 5.62, 7.31], [-2.15, 4.4, 6.58], [-2.15, 3.06, 8.84], [-0.0, 7.61, 8.95], [-4.3, 6.07, 11.09], [-2.15, 4.55, 11.05], [-2.15, 3.04, 13.22], [0.0, 7.61, 13.22], [-0.0, 6.09, 15.37], [-2.15, 4.56, 15.37], [-2.15, 3.04, 17.52], [-0.0, 7.61, 17.52], [-0.0, 6.08, 19.66], [-2.15, 4.55, 19.68], [-2.16, 3.07, 21.89], [0.0, 7.6, 21.81], [0.01, 5.6, 23.46], [-2.18, 4.41, 24.15], [2.1, 6.9, 44.62], [-0.12, 3.76, 44.62], [-5.63, 10.02, 42.81], [-1.0, 6.74, 42.8], [-1.17, 2.29, 42.97], [-3.19, 3.72, 42.9], [-7.75, 6.94, 42.9], [-0.17, 3.69, 41.15], [2.14, 6.97, 41.15], [-4.31, 6.97, 41.07], [-2.31, 9.8, 41.07], [-3.31, 3.82, 39.31], [-7.61, 6.86, 39.31], [-3.31, 8.39, 39.29], [-5.33, 9.82, 39.27], [-1.3, 6.95, 39.27], [-2.29, 9.81, 37.55], [-4.33, 6.95, 37.56], [2.12, 6.95, 37.43], [-0.14, 3.73, 37.43], [-5.48, 9.92, 35.69], [-1.15, 6.85, 35.68], [-1.16, 2.3, 35.68], [-3.19, 3.73, 35.68], [-7.74, 6.95, 35.69], [-0.14, 3.73, 33.94], [2.12, 6.95, 33.94], [-4.33, 6.95, 33.81], [-2.29, 9.82, 33.81], [-3.32, 3.83, 32.1], [-7.59, 6.83, 32.07], [-3.32, 8.39, 32.08], [-5.33, 9.82, 32.07], [-1.3, 6.95, 32.1], [-2.29, 9.79, 30.3], [-4.31, 6.98, 30.29], [2.13, 6.91, 30.2], [-0.14, 3.64, 30.33], [-5.51, 10.0, 28.46], [-1.0, 6.77, 28.62], [-1.15, 2.31, 28.48], [-3.14, 3.78, 28.53], [-7.77, 6.91, 28.44], [-0.02, 3.84, 26.95], [2.09, 7.08, 26.7]], "relaxed_positions_A": [[-4.31, 5.62, 7.31], [-2.15, 10.49, 6.58], [-2.15, 9.14, 8.84], [-4.31, 7.61, 8.95], [-4.3, 12.16, 11.09], [-2.15, 10.63, 11.05], [-2.15, 9.13, 13.22], [-4.3, 7.61, 13.22], [-4.3, 6.09, 15.37], [-2.15, 10.65, 15.37], [-2.15, 9.13, 17.52], [-4.3, 7.61, 17.52], [-4.3, 6.06, 19.64], [-2.15, 10.62, 19.7], [-2.14, 9.15, 21.93], [-4.3, 7.62, 21.77], [-4.31, 5.64, 23.41], [-2.15, 10.52, 24.18], [-4.31, 11.7, 7.31], [2.15, 4.4, 6.58], [2.15, 3.06, 8.84], [-0.0, 1.53, 8.95], [0.0, 6.07, 11.09], [2.15, 4.55, 11.05], [-6.45, 9.13, 13.22], [0.0, 1.52, 13.22], [0.0, 0.0, 15.37], [2.15, 4.56, 15.37], [2.15, 3.04, 17.52], [0.0, 1.52, 17.52], [-4.3, 12.16, 19.65], [2.15, 4.56, 19.67], [-6.44, 9.14, 21.86], [-0.0, 1.55, 21.78], [-4.3, 11.75, 23.43], [2.19, 4.38, 24.1], [-0.01, 5.62, 7.31], [-2.15, 4.4, 6.58], [-2.15, 3.06, 8.84], [-0.0, 7.61, 8.95], [-4.3, 6.07, 11.09], [-2.15, 4.55, 11.05], [-2.15, 3.04, 13.22], [0.0, 7.61, 13.22], [0.0, 6.09, 15.37], [-2.15, 4.56, 15.37], [-2.15, 3.04, 17.52], [0.0, 7.61, 17.52], [-0.0, 6.08, 19.65], [-2.15, 4.54, 19.69], [-2.16, 3.08, 21.91], [0.0, 7.61, 21.82], [0.01, 5.61, 23.46], [-2.18, 4.42, 24.16], [2.1, 6.9, 44.61], [-0.12, 3.77, 44.6], [-5.63, 10.02, 42.8], [-0.99, 6.74, 42.79], [-1.16, 2.29, 42.96], [-3.19, 3.72, 42.89], [-7.75, 6.94, 42.88], [-0.17, 3.69, 41.13], [2.14, 6.97, 41.14], [-4.31, 6.97, 41.05], [-2.31, 9.8, 41.05], [-3.31, 3.82, 39.3], [-7.61, 6.86, 39.3], [-3.31, 8.39, 39.28], [-5.33, 9.82, 39.26], [-1.29, 6.95, 39.26], [-2.29, 9.81, 37.54], [-4.33, 6.95, 37.54], [2.13, 6.95, 37.41], [-0.14, 3.73, 37.41], [-5.48, 9.92, 35.67], [-1.15, 6.85, 35.67], [-1.16, 2.3, 35.67], [-3.19, 3.73, 35.67], [-7.74, 6.96, 35.67], [-0.14, 3.73, 33.93], [2.12, 6.95, 33.93], [-4.33, 6.95, 33.8], [-2.29, 9.82, 33.8], [-3.32, 3.83, 32.08], [-7.59, 6.84, 32.06], [-3.31, 8.39, 32.06], [-5.33, 9.82, 32.06], [-1.29, 6.95, 32.09], [-2.29, 9.8, 30.29], [-4.31, 6.97, 30.28], [2.13, 6.93, 30.22], [-0.15, 3.66, 30.33], [-5.53, 10.02, 28.48], [-1.0, 6.78, 28.58], [-1.15, 2.32, 28.47], [-3.15, 3.78, 28.54], [-7.76, 6.92, 28.47], [-0.01, 3.85, 26.95], [2.1, 7.06, 26.72]], "largest_force_eV_per_A": 0.05}, "notes_on_the_results": {"warnings": ["Cs₂ZrCl₆'s bare levels, and so the dipole, are those of its partly filled plane, and may be far from a real surface's. So may the line-up, where the crystals hardly bond."]}, "run_times": ["structure search with the learned potential PET-MAD and D3 (99 atoms): 165 s on 16 vCPUs (AMD EPYC).", "r²SCAN+rVV10 potentials and edges of a bulk crystal in our DFT code, 2 runs (2 to 9 atoms): 4 to 8 s each on 16 vCPUs (AMD EPYC).", "HSE06 band edges of a bulk crystal in our DFT code, 2 runs (2 to 9 atoms): 10 to 26 s each on 16 vCPUs (AMD EPYC, Intel Xeon).", "r²SCAN+rVV10 relaxation of a slab in our DFT code, 3 runs (45 to 99 atoms): 53 to 130 s each on 16 vCPUs (AMD EPYC, Intel Xeon).", "r²SCAN+rVV10 single point of a slab in our DFT code, 3 runs (45 to 99 atoms): 35 to 219 s each on 16 vCPUs (AMD EPYC, Intel Xeon)."]}